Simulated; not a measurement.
{"property": "local vibrational modes of a defect", "host": "In₀.₅Ga₀.₅As, with In and Ga in alternate (001) planes (the real alloy is mostly random)", "formula": "InGaAs2", "defect": "Si on a site of Ga paired with Zn on a site of Ga", "symbol": "Si_Ga–Zn_Ga", "charge": "0", "space_group_of_the_host": "P-4m2", "series": ["Local modes of Si on a site of Ga paired with another defect, in In₀.₅Ga₀.₅As, with In and Ga in alternate (001) planes (the real alloy is mostly random)", "Local modes of Si_Ga–Zn_Ga in In₀.₅Ga₀.₅As, with In and Ga in alternate (001) planes (the real alloy is mostly random), by charge", "Local modes of Si_Ga–Zn_Ga(0) across hosts"], "method": "Every value is calculated by DFT, and not measured, in the plane-wave PAW program VASP 6.6.1, and is in the meta-GGA r²SCAN unless it's under another method's name. The cell has 64 sites, on the lattice of r²SCAN in our DFT code, with a shifted 2×2×2 k-mesh, a cutoff of 500 eV and the PAW files As_GW, Ga_d_GW, In_d, Si and Zn_GW. Each run began with a rough one in PBEsol. The form and spin that it starts from were the lowest at this charge in HSE06, in a search of many sites, shapes and spins in our DFT code, on an earlier build, in which this charge is stable for some Fermi levels. That leaves out states whose carrier spreads into the host's bands. Such a search misses a lower form in about 4% of cases. r²SCAN relaxed that start, and moved the light atom (Si#1) by ±0.02 Å along three axes. The other force constants began as the perfect supercell's in r²SCAN, with guessed springs for new bonds. Those that a local mode needs were then calculated, by further moves along it, until at least 95% of it lay along calculated moves. That analysis is by our own code. To compare methods, r²SCAN, the screened hybrid HSE06 and the GGAs PBEsol and RPBE were each set to relax the defect in a cell of 64 sites with one k-point, and to move it there along the highest of those modes, up to three (only the highest of a degenerate set), allowing for a small change in their shape. All keep that one lattice. Each method's own would change its values. There is no dispersion term, spin–orbit coupling, temperature or zero-point expansion of the lattice.", "lab_check": "For modes of heavier atoms, r²SCAN passed a check against 45 measured lines in semiconductors, with none in an oxide. It found no mode for one. Its harmonic values of the rest were 2.0% off on average and 9% at worst, and its changes between defects in one host were 8% off, with the right sign in 269 of the 270 that were over 3%. HSE06 was about 2% off, and PBEsol and RPBE 3 to 4% too low. Over both H and heavier atoms, 45 isotope shifts were 4.6% off. Most of the measured lines were read in abstracts, reviews and tables, and no mode in a gap of the host's bands was among them.", "known_error": "No larger cell was tried in this host. In silicon, a cell of this size with this k-mesh mostly gave wavenumbers up to 3% lower than one of 216 sites, and another structure for H beside Pt or Ag. Harder PAW files at 950 eV changed 115 defects' modes by 0.5% on average and 7% at most. Moving every atom changed three defects' by at most 0.2%. A mode near a band's edge can count as local in one cell and not in another, and one can be missed if it's weakly localised, above all in a gap, or if it lies mostly on a displaced neighbour. Under 1,000 cm⁻¹ HSE06's values, which come from its forces, are now and then rough. ", "definitions": "A local mode here lies outside the perfect crystal's phonon bands (over 1% above their top, or in a gap and 2.5% clear of them), and has at least 30% of its kinetic energy on the light atoms and their neighbours. The defect's other atoms may have modes of their own, which are given apart, and only where they were calculated and lie over 2% above the bands. The point group is that of the atoms within about 3 Å of the defect, to 0.05 Å. Modes that it makes degenerate are given as one, at their mean, since the cell's shape and its k-points can split them, and can lower the point group too. Wavenumbers are harmonic unless they're called anharmonic, and are for each element's commonest isotope. Whether a mode shows in infrared absorption or Raman scattering isn't calculated. A light atom's force constants and own wavenumbers are with every other atom held, along its three principal axes, and aren't lines of a spectrum. Its quartiles are those of the wavenumbers among which its kinetic energy along that axis is shared once all atoms move. Inside the host's bands these are rough, since they rest mostly on the perfect crystal's force constants, and are no sharp lines. A small v is a vacancy.", "notes": ["The perfect host's force constants were partly calculated with the PAW file In_d_GW in place of In_d."], "structure_in_r²SCAN": {"shape": "One Si lies on a 4-fold site of Ga, with 4 As at 2.38 to 2.42 Å. One Zn lies on a 4-fold site of Ga, with 4 As at 2.46 to 2.53 Å. Those two atoms are 4.16 Å apart.", "point_group": "Cs", "atoms_Å": {"Si#1": "0.000 0.000 0.000", "As#2": "2.011 0.001 -1.274", "As#3": "-2.022 0.000 -1.311", "As#4": "0.013 -2.004 1.356", "As#5": "0.011 2.004 1.356", "Zn#6": "4.155 0.000 0.062"}, "largest_force_left_eV/Å": 0.006}, "electrons_in_r²SCAN": {"net_spin_μB": 0, "least_gap_within_one_spin_at_the_k_point_eV": 1.29, "energies_of_other_net_spins_above_it_unrelaxed_with_64_sites_and_one_k_point_eV": {"2 μB": 1.33}}, "top_of_the_host's_phonon_bands_in_r²SCAN": "267 cm⁻¹, from the force constants of a perfect cell of 216 sites. Those lack the long-range field of the longest longitudinal optical waves, which may lie higher, or in a gap. Without that field a gap among the optical bands can also close, and a mode in it then isn't listed.", "local_modes": [{"r²SCAN_wavenumber_cm⁻¹": 366, "degeneracy": 1, "lies": "37% above the host's phonon bands", "shares_of_its_kinetic_energy": {"Si#1": 0.83, "As#2": 0.1, "As#3": 0.04}, "moves_for_a_longest_of_1": {"Si#1": "-0.97 0.00 0.23", "As#2": "0.19 0.00 -0.11", "As#3": "0.13 0.00 0.04"}, "changes_of_bonds_with_those_moves": {"Si#1–As#2": 1.16, "Si#1–As#3": -0.83, "Si#1–As#4": -0.15, "Si#1–As#5": -0.15}, "direction_of_Si#1's_move": "77° from the c axis", "isotopes_in_r²SCAN": [{"change": "³⁰Si in place of ²⁸Si at Si#1", "wavenumber_cm⁻¹": 356, "shift_cm⁻¹": -10.3}], "by_method_with_64_sites_and_one_k_point_cm⁻¹": {"r²SCAN": 367, "HSE06": 378, "PBEsol": 364, "RPBE": 373}, "methods'_range_as_%_of_their_mean": 3.7}, {"r²SCAN_wavenumber_cm⁻¹": 346, "degeneracy": 1, "lies": "30% above the host's phonon bands", "motion": "It mainly stretches As#4–Si#1.", "shares_of_its_kinetic_energy": {"Si#1": 0.82, "As#4": 0.1, "As#3": 0.03, "As#5": 0.02}, "moves_for_a_longest_of_1": {"Si#1": "-0.14 0.82 -0.55", "As#2": "-0.02 -0.04 0.05", "As#3": "0.07 -0.04 0.07", "As#4": "0.01 -0.17 0.13", "As#5": "0.01 -0.09 0.00"}, "changes_of_bonds_with_those_moves": {"Si#1–As#2": -0.22, "Si#1–As#3": -0.51, "Si#1–As#4": 1.21, "Si#1–As#5": -0.45}, "direction_of_Si#1's_move": "57° from the c axis", "isotopes_in_r²SCAN": [{"change": "³⁰Si in place of ²⁸Si at Si#1", "wavenumber_cm⁻¹": 336, "shift_cm⁻¹": -9.7}], "by_method_with_64_sites_and_one_k_point_cm⁻¹": {"r²SCAN": 348, "HSE06": 351, "PBEsol": 344, "RPBE": 357}, "methods'_range_as_%_of_their_mean": 3.7}, {"r²SCAN_wavenumber_cm⁻¹": 346, "degeneracy": 1, "lies": "29% above the host's phonon bands", "shares_of_its_kinetic_energy": {"Si#1": 0.82, "As#5": 0.09, "As#3": 0.05}, "moves_for_a_longest_of_1": {"Si#1": "-0.19 -0.57 -0.80", "As#2": "-0.03 0.03 0.07", "As#3": "0.10 0.03 0.11", "As#4": "0.01 0.04 0.05", "As#5": "0.01 0.15 0.14"}, "changes_of_bonds_with_those_moves": {"Si#1–As#2": -0.33, "Si#1–As#3": -0.73, "Si#1–As#5": 1.12}, "direction_of_Si#1's_move": "37° from the c axis", "isotopes_in_r²SCAN": [{"change": "³⁰Si in place of ²⁸Si at Si#1", "wavenumber_cm⁻¹": 337, "shift_cm⁻¹": -9.5}], "by_method_with_64_sites_and_one_k_point_cm⁻¹": {"r²SCAN": 341, "HSE06": 360, "PBEsol": 335, "RPBE": 348}, "methods'_range_as_%_of_their_mean": 7.3}], "light_atoms_in_r²SCAN": [{"atom": "Si#1", "neighbours_Å": {"As#2": 2.381, "As#3": 2.41, "As#4": 2.42, "As#5": 2.42}, "principal_axes": [{"axis": "-0.97 0.00 0.23", "force_constant_eV/Å²": 11.8, "own_wavenumber_cm⁻¹": 338, "quartiles_cm⁻¹": [370, 370, 370]}, {"axis": "-0.01 1.00 -0.02", "force_constant_eV/Å²": 10.5, "own_wavenumber_cm⁻¹": 320, "quartiles_cm⁻¹": [350, 350, 350]}, {"axis": "-0.23 -0.02 -0.97", "force_constant_eV/Å²": 10.4, "own_wavenumber_cm⁻¹": 318, "quartiles_cm⁻¹": [350, 350, 350]}]}], "bonds_by_method_with_64_sites_and_one_k_point_Å": {"mean from Si#1 to As#2, As#3, As#4 and As#5": {"r²SCAN": 2.407, "HSE06": 2.404, "PBEsol": 2.415, "RPBE": 2.403}}, "host_crystal": {"primitive_cell_Å": ["4.1530 0.0000 0.0000", "0.0000 4.1530 0.0000", "0.0000 0.0000 5.9224"], "supercell_matrices": {"64 sites": [[2, -2, 0], [2, 2, 0], [0, 0, 2]]}}, "run_times": ["r²SCAN relaxation, force constants and local modes, in VASP, in the small cell, on a 2×2×2 k-mesh (64 atoms): 3,857 s on 32 vCPUs (Intel Xeon).", "r²SCAN relaxation and displacements, in VASP, in the small cell (64 atoms): 1,039 s on 16 vCPUs (AMD EPYC).", "HSE06 relaxation and displacements, in VASP, in the small cell (64 atoms): 2,165 s on 32 vCPUs (Intel Xeon).", "PBEsol relaxation and displacements, in VASP, in the small cell (64 atoms): 385 s on 16 vCPUs (Intel Xeon).", "RPBE relaxation and displacements, in VASP, in the small cell (64 atoms): 589 s on 16 vCPUs (Intel Xeon).", "r²SCAN single point at another spin, in VASP, in the small cell (64 atoms): 97 s on 32 vCPUs (Intel Xeon)."]}